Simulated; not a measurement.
{"formula": "AuCr2S4", "space_group": "Fd-3m", "property": "magnetocrystalline anisotropy and orbital moments", "method": {"name": "r²SCAN with spin–orbit coupling, by second variation with a local stand-in for r²SCAN's exchange–correlation kernel in the spins' response", "program": "dft", "known_error": "We haven't tested its orbital moments against measurements."}, "notes": ["Orbital moments are means over a site's atoms, within atomic spheres, in second variation, and positive where parallel to the atom's spin.", "The finest k-mesh has 216 points, with 145 empty bands and a smearing of 0.1 eV.", "The remaining notes are on the crystal's structure and ground state.", "Without a U, r²SCAN can turn an insulating sulfide or selenide with moments into a metal, as r²SCAN did GaV₄S₈ in our tests, though most such metals had no gap in HSE06 either.", "r²SCAN can give a metal moments that are too large, or that the real one lacks, and can choose the wrong order."], "values": {"anisotropy_constant_MJ_per_m3": null, "spin_magnetisation_T": 0.47, "orbital_moments_μB": {"spins along a": {"Au": 0.051, "Cr": -0.023}}}, "structure": {"origin_choice": 2, "cell": {"a": 10.095}, "sites": [["Au", "8a", 0.125, 0.125, 0.125], ["Cr", "16d", 0.5, 0.5, 0.5], ["S", "32e", 0.2633, 0.2633, 0.2633]], "relaxed_in": "r²SCAN", "starting_structure": "a guess, made by putting other elements into another crystal's structure, and relaxing or resizing it with learned potentials"}, "ground_state": {"method": "r²SCAN", "program": "dft", "energy_above_hull_meV_per_atom": 58, "magnetic_order": "ferromagnetic"}, "notes_on_the_results": {"notes": ["Spin–orbit coupling is added to the collinear state by second variation. In r²SCAN the spin moments within atomic spheres are Au −0.15, Cr 2.71, S −0.15 μB.", "The crystal and its order are cubic, so to second order in the coupling no direction is favoured. The fourth-order constant that is left isn't calculated. In a metal it is usually some hundredths of a MJ/m³, but can be much more where an atom has a large orbital moment."]}, "run_times": {"this_property": ["r²SCAN single point with force-theorem magnetic anisotropy (14 atoms, 6×6×6 k-mesh, spin-polarised): 23 s on 16 vCPUs (AMD EPYC)."]}}